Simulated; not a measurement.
{"material": "Pmc2₁ AlInN₂(010) [wurtzite (10-10)] on Pnma SrCO₃(101)", "family": "junctions of semiconductors and insulators", "design": {"substrate": "SrCO3", "film": "AlInN2", "fit": 1}, "method": "One abrupt interface between two stoichiometric slabs in vacuum, at 0 K, with the film strained to the substrate. Indices are on the axes of each space group's standard setting. Each crystal was relaxed beforehand in r²SCAN+rVV10 in VASP. The learned potential PET-MAD ranked its faces and endings, and with D3 chose the arrangement, and but for magnetic metals and some other magnets set the film's thinning and inner displacements and each slab's far face, which DFT holds as they are. r²SCAN+rVV10 in our DFT code (PAW, 480 eV, dipole correction) relaxed up to 6 Å on each side of the interface, and the same atoms of each slab alone, for up to three pairs of endings. The values are those of the pair with the highest work of separation less the cost of its two cuts, which is the potential's less what the bare slabs gain in DFT. Band edges are those of the unstrained bulk crystals in HSE06, plus any spin–orbit shift from r²SCAN in VASP, lined up by the atoms' potentials in each slab's middle, and followed to the interface along any field there.", "check_against_measurements": {"summary": "The valence offsets were compared with published measurements on 103 pairs, whatever face was measured, and the conduction offsets on 40, many of them derived from measured gaps. They were 0.91 and 0.93 eV off (root mean square). Half of the valence offsets were within 0.38 eV, but 19 missed by over 1 eV, and the worst by 3.9 eV. Sorted afterwards, those with a face that is said to be made neutral by a partly filled plane, or with a warning of a field, did no better than predicting no change, and those with a gap of over 6 eV were about 1.2 eV off. The work and the dipole are unchecked. About a fifth of the library was added after this comparison: most of its magnets, ordered alloys and semimetals, every crystal of over 24 atoms, and those with Pr, Nd or a noble gas.", "properties": {"valence offset": {"bar": "missed, with a mean error in a change of 0.92 eV, against a bar of 0.35 and 1.76 for predicting no change", "least_change_taken_as_resolved": "0.95 eV"}, "conduction offset": {"bar": "missed, with a mean error in a change of 0.70 eV, against a bar of 0.35 and 1.42 for predicting no change", "least_change_taken_as_resolved": "0.95 eV"}}}, "warnings": ["Under this face, AlInN₂'s ordered cell has planes with unlike shares of In and Al, where a random alloy's are alike. So its bare levels and the values belong to this ordering and ending, and needn't be the alloy's.", "AlInN₂ is a small ordered cell, which stands for a crystal whose mixed atoms are usually disordered. Its gap and band edges may differ from a random one's by a few tenths of an eV.", "Nothing tests how far the two crystals would react in time, or whether this interface could be grown. Other faces, endings or oxygen contents can give very different values."], "substrate": {"formula": "SrCO3", "space_group": "Pnma", "lattice_lengths_A": [5.914, 5.107, 8.407], "face": "(101)", "cells_in_the_ending": 1, "outer_planes_before_relaxing": "O₂, SrC at 0.3 Å, SrO₃ at 1.0 Å, C at 1.2 Å", "on_the_relaxed_bare_face": "each element's outermost atom lies at a depth of 0.0 Å for O, 0.3 Å for C and 0.5 Å for Sr", "hse06_gap_eV": 6.4, "r2scan_rvv10_gap_without_spin_orbit_coupling_eV": 5.05, "spin_orbit_coupling_included": true, "bare_ionisation_energy_eV": 6.77, "bare_electron_affinity_eV": 0.37}, "film": {"formula": "AlInN2", "space_group": "Pmc2_1", "lattice_lengths_A": [3.288, 5.762, 5.368], "face": "(010)", "cells_in_the_ending": 1, "outer_planes_before_relaxing": "InN, AlN at 1.0 Å, AlN at 2.7 Å", "on_the_relaxed_bare_face": "each element's outermost atom lies at a depth of 0.0 Å for N, 0.0 Å for In and 0.7 Å for Al", "note": "The lattice lengths are the unstrained crystal's, and the bare levels the strained film's.", "hse06_gap_eV": 2.51, "r2scan_rvv10_gap_without_spin_orbit_coupling_eV": 1.75, "spin_orbit_coupling_included": true, "bare_ionisation_energy_eV": 5.81, "bare_electron_affinity_eV": 3.3}, "fit": "3 cells of AlInN₂(010) on 1 of SrCO₃(101), with [001] along [010], in 52.5 Å² and 176 atoms; the film is strained by +4.2% and −4.9% in the plane and +0.3% along its normal", "values": {"valence_offset_eV": 1.81, "conduction_offset_eV": -2.08, "work_of_separation_J_per_m2": 0.85, "shortest_distance_across_A": 2.38, "interface_dipole_eV": 0.85, "alignment": "straddling (type I), with the lower conduction edge in AlInN₂ and the higher valence edge in AlInN₂"}, "standard_errors": {}, "definitions": {"valence_offset_eV": "The film's valence edge less the substrate's.", "conduction_offset_eV": "The film's conduction edge less the substrate's.", "work_of_separation_J_per_m2": "The energy to part the interface into two relaxed slabs, with the film still strained.", "shortest_distance_across_A": "The shortest distance between an atom of the substrate and one of the film.", "interface_dipole_eV": "How far joining raises the film's levels against the substrate's, from where a common vacuum level puts them."}, "search": ["the learned potential PET-MAD, with D3's dispersion, relaxed 32 placings, and has a work of separation of 0.86 J/m² for this one", "SrCO₃ ends, before relaxing and in one cell of its face, in O₂, SrC at 0.3 Å, SrO₃ at 1.0 Å, C at 1.2 Å", "AlInN₂ ends, before relaxing and in one cell of its face, in InN, AlN at 1.0 Å, AlN at 2.7 Å", "AlInN₂'s indices are on its ordered cell's axes, and its (010) is the (10-10) face of its parent wurtzite"], "other_endings": [], "bonding": "shortest distance across 2.38 Å (In–O, the film's atom first); contacts within 1.17 times their covalent radii and 0.7 Å of both atoms' shortest: In–O 3.8 per nm² at 2.38–2.40 Å, N–Sr 3.8 per nm² at 2.51–2.90 Å", "structure": {"cell_A": [[5.107, 0.0, 0.0], [0.0, 10.279, 0.0], [0.0, 0.0, 56.0]], "symbols": "O O Sr C O O O Sr C O O C Sr O O O C Sr O O O O Sr C O O O Sr C O O C Sr O O O C Sr O O O O Sr C O O O Sr C O O C Sr O O O C Sr O O O O Sr C O O O Sr C O O C Sr O O O C Sr O O In N Al N N Al N In In N Al N N Al N In In N Al N N Al N In In N Al N N Al N In In N Al N N Al N In In N Al N N Al N In In N Al N N Al N In In N Al N N Al N In In N Al N N Al N In In N Al N N Al N In In N Al N N Al N In In N Al N N Al N In", "substrate_atoms": 80, "positions_from_the_learned_potential_A": [[4.95, 10.05, 7.46], [2.7, 10.06, 7.46], [1.27, 1.91, 7.94], [3.82, 0.29, 7.78], [0.16, 4.2, 8.29], [2.38, 4.18, 8.31], [3.83, 1.42, 8.44], [1.27, 8.33, 8.6], [1.28, 4.77, 8.56], [3.83, 7.77, 9.3], [1.28, 5.93, 9.17], [3.83, 8.76, 10.1], [3.83, 5.32, 10.08], [1.28, 1.89, 10.37], [4.94, 9.29, 10.49], [2.72, 9.29, 10.48], [1.28, 3.01, 11.01], [3.83, 1.37, 11.04], [0.16, 3.55, 11.34], [2.39, 3.55, 11.36], [4.94, 6.63, 12.24], [2.72, 6.63, 12.23], [1.28, 8.81, 12.57], [3.83, 7.15, 12.62], [0.16, 0.88, 13.11], [2.4, 0.88, 13.11], [3.83, 8.24, 13.31], [1.28, 4.82, 13.38], [1.28, 1.41, 13.48], [3.83, 4.31, 14.16], [1.28, 2.43, 14.27], [3.83, 5.33, 14.95], [3.83, 1.92, 15.05], [1.28, 8.77, 15.12], [4.95, 5.86, 15.33], [2.71, 5.86, 15.33], [1.28, 9.86, 15.81], [3.83, 8.21, 15.86], [0.16, 0.12, 16.19], [2.4, 0.12, 16.19], [4.95, 3.22, 17.08], [2.71, 3.22, 17.08], [1.28, 5.4, 17.41], [3.83, 3.75, 17.46], [0.16, 7.75, 17.94], [2.4, 7.75, 17.94], [3.83, 4.84, 18.15], [1.28, 1.41, 18.21], [1.28, 8.28, 18.32], [3.83, 0.91, 19.0], [1.28, 9.3, 19.11], [3.83, 1.93, 19.79], [3.83, 8.79, 19.89], [1.28, 5.37, 19.96], [4.95, 2.46, 20.16], [2.71, 2.46, 20.16], [1.27, 6.44, 20.67], [3.82, 4.81, 20.69], [0.16, 6.98, 21.03], [2.38, 6.95, 21.09], [4.98, 10.04, 21.89], [2.75, 10.0, 22.09], [1.3, 1.99, 22.19], [3.88, 0.3, 22.3], [0.2, 4.44, 22.68], [2.41, 4.28, 22.91], [3.91, 1.46, 22.86], [1.23, 8.21, 23.13], [1.3, 4.86, 23.2], [3.66, 7.53, 24.12], [1.27, 5.81, 24.07], [3.72, 8.58, 24.86], [3.91, 5.21, 24.82], [1.56, 1.6, 24.85], [4.77, 9.29, 24.85], [2.65, 8.97, 25.51], [1.35, 2.8, 25.28], [3.98, 1.22, 25.35], [0.21, 3.3, 25.18], [2.33, 3.44, 25.85], [4.16, 4.79, 48.49], [2.1, 4.79, 48.54], [1.7, 6.5, 47.78], [4.95, 6.5, 47.58], [2.38, 6.5, 46.0], [4.23, 6.5, 45.83], [4.68, 4.79, 45.04], [1.74, 4.79, 44.94], [4.28, 4.79, 42.91], [2.11, 4.78, 42.8], [1.68, 6.5, 41.96], [4.93, 6.51, 41.83], [2.38, 6.51, 40.23], [4.23, 6.5, 40.11], [4.67, 4.78, 39.27], [1.73, 4.79, 39.16], [4.28, 4.79, 37.13], [2.11, 4.78, 37.02], [1.68, 6.5, 36.18], [4.93, 6.51, 36.05], [2.38, 6.51, 34.45], [4.23, 6.5, 34.33], [4.67, 4.78, 33.49], [1.73, 4.79, 33.38], [4.28, 4.8, 31.35], [2.12, 4.82, 31.26], [1.67, 6.52, 30.38], [4.92, 6.49, 30.28], [2.38, 6.51, 28.6], [4.26, 6.52, 28.5], [4.62, 4.81, 27.68], [1.61, 4.75, 27.71], [4.16, 8.21, 48.49], [2.1, 8.21, 48.54], [1.7, 9.93, 47.78], [4.95, 9.93, 47.58], [2.38, 9.93, 46.0], [4.23, 9.93, 45.83], [4.68, 8.21, 45.04], [1.74, 8.21, 44.94], [4.28, 8.22, 42.91], [2.11, 8.21, 42.8], [1.68, 9.93, 41.96], [4.93, 9.94, 41.83], [2.38, 9.94, 40.23], [4.23, 9.93, 40.11], [4.67, 8.21, 39.27], [1.73, 8.22, 39.16], [4.28, 8.22, 37.13], [2.11, 8.21, 37.02], [1.68, 9.93, 36.18], [4.93, 9.94, 36.05], [2.38, 9.94, 34.45], [4.23, 9.93, 34.33], [4.67, 8.21, 33.49], [1.73, 8.22, 33.38], [4.29, 8.19, 31.35], [2.13, 8.19, 31.25], [1.69, 9.87, 30.46], [4.94, 9.92, 30.31], [2.4, 9.87, 28.71], [4.26, 9.86, 28.54], [4.72, 8.2, 27.76], [1.7, 8.24, 27.52], [4.16, 1.36, 48.49], [2.1, 1.36, 48.54], [1.7, 3.07, 47.78], [4.95, 3.07, 47.58], [2.38, 3.07, 46.0], [4.23, 3.08, 45.83], [4.68, 1.36, 45.04], [1.74, 1.36, 44.94], [4.28, 1.36, 42.91], [2.11, 1.36, 42.8], [1.68, 3.07, 41.96], [4.93, 3.08, 41.83], [2.38, 3.08, 40.23], [4.23, 3.08, 40.11], [4.67, 1.36, 39.27], [1.73, 1.37, 39.16], [4.28, 1.36, 37.13], [2.11, 1.36, 37.02], [1.68, 3.07, 36.18], [4.93, 3.08, 36.05], [2.38, 3.08, 34.45], [4.23, 3.08, 34.33], [4.67, 1.36, 33.49], [1.73, 1.37, 33.38], [4.29, 1.36, 31.34], [2.12, 1.35, 31.25], [1.68, 3.11, 30.5], [4.94, 3.09, 30.3], [2.39, 3.11, 28.78], [4.23, 3.12, 28.54], [4.62, 1.36, 27.8], [1.57, 1.36, 28.04]], "relaxed_positions_A": [[4.95, 10.05, 7.46], [2.7, 10.06, 7.46], [1.27, 1.91, 7.94], [3.82, 0.29, 7.78], [0.16, 4.2, 8.29], [2.38, 4.18, 8.31], [3.83, 1.42, 8.44], [1.27, 8.33, 8.6], [1.28, 4.77, 8.56], [3.83, 7.77, 9.3], [1.28, 5.93, 9.17], [3.83, 8.76, 10.1], [3.83, 5.32, 10.08], [1.28, 1.89, 10.37], [4.94, 9.29, 10.49], [2.72, 9.29, 10.48], [1.28, 3.01, 11.01], [3.83, 1.37, 11.04], [0.16, 3.55, 11.34], [2.39, 3.55, 11.36], [4.94, 6.63, 12.24], [2.72, 6.63, 12.23], [1.28, 8.81, 12.57], [3.83, 7.15, 12.62], [0.16, 0.88, 13.11], [2.4, 0.88, 13.11], [3.83, 8.24, 13.31], [1.28, 4.82, 13.38], [1.28, 1.41, 13.48], [3.83, 4.31, 14.16], [1.28, 2.43, 14.27], [3.83, 5.33, 14.95], [3.83, 1.92, 15.05], [1.28, 8.77, 15.12], [4.95, 5.86, 15.33], [2.71, 5.86, 15.33], [1.28, 9.86, 15.81], [3.83, 8.21, 15.86], [0.16, 0.12, 16.19], [2.4, 0.12, 16.19], [4.95, 3.22, 17.08], [2.71, 3.22, 17.08], [1.28, 5.4, 17.41], [3.83, 3.75, 17.46], [0.16, 7.75, 17.94], [2.4, 7.75, 17.94], [3.83, 4.84, 18.15], [1.28, 1.41, 18.21], [1.28, 8.28, 18.32], [3.83, 0.91, 19.0], [1.28, 9.3, 19.11], [3.83, 1.93, 19.79], [3.83, 8.79, 19.89], [1.28, 5.37, 19.96], [4.95, 2.46, 20.16], [2.71, 2.46, 20.16], [1.27, 6.45, 20.66], [3.82, 4.82, 20.72], [0.16, 6.99, 21.01], [2.38, 6.96, 21.06], [4.98, 10.05, 21.88], [2.75, 10.02, 22.06], [1.3, 2.0, 22.22], [3.88, 0.31, 22.28], [0.22, 4.48, 22.67], [2.43, 4.29, 22.91], [3.91, 1.46, 22.85], [1.24, 8.2, 23.14], [1.32, 4.88, 23.21], [3.7, 7.52, 24.04], [1.3, 5.82, 24.09], [3.73, 8.57, 24.79], [3.93, 5.22, 24.86], [1.57, 1.56, 24.89], [4.79, 9.28, 24.82], [2.65, 8.94, 25.42], [1.36, 2.78, 25.26], [3.99, 1.2, 25.35], [0.22, 3.28, 25.09], [2.32, 3.44, 25.84], [4.16, 4.78, 48.48], [2.1, 4.78, 48.54], [1.7, 6.49, 47.78], [4.95, 6.49, 47.58], [2.38, 6.49, 45.99], [4.23, 6.49, 45.83], [4.68, 4.78, 45.03], [1.74, 4.78, 44.94], [4.28, 4.78, 42.9], [2.12, 4.78, 42.8], [1.68, 6.49, 41.96], [4.93, 6.5, 41.83], [2.38, 6.5, 40.23], [4.23, 6.49, 40.1], [4.67, 4.78, 39.27], [1.73, 4.78, 39.16], [4.28, 4.78, 37.12], [2.12, 4.78, 37.02], [1.68, 6.49, 36.18], [4.93, 6.5, 36.05], [2.38, 6.5, 34.45], [4.23, 6.49, 34.32], [4.67, 4.78, 33.49], [1.73, 4.78, 33.38], [4.29, 4.8, 31.34], [2.12, 4.82, 31.24], [1.68, 6.51, 30.36], [4.93, 6.49, 30.25], [2.38, 6.51, 28.58], [4.26, 6.51, 28.47], [4.62, 4.8, 27.65], [1.61, 4.74, 27.7], [4.16, 8.2, 48.48], [2.1, 8.2, 48.54], [1.7, 9.92, 47.78], [4.95, 9.92, 47.58], [2.38, 9.92, 45.99], [4.23, 9.92, 45.83], [4.68, 8.21, 45.03], [1.74, 8.2, 44.94], [4.28, 8.21, 42.9], [2.12, 8.2, 42.8], [1.68, 9.92, 41.96], [4.93, 9.93, 41.83], [2.38, 9.93, 40.23], [4.23, 9.92, 40.1], [4.67, 8.2, 39.27], [1.73, 8.21, 39.16], [4.28, 8.21, 37.12], [2.12, 8.2, 37.02], [1.68, 9.92, 36.18], [4.93, 9.93, 36.05], [2.38, 9.93, 34.45], [4.23, 9.92, 34.32], [4.67, 8.2, 33.49], [1.73, 8.21, 33.38], [4.3, 8.19, 31.34], [2.13, 8.18, 31.24], [1.69, 9.87, 30.44], [4.94, 9.91, 30.29], [2.4, 9.86, 28.69], [4.26, 9.86, 28.53], [4.71, 8.2, 27.72], [1.7, 8.24, 27.51], [4.16, 1.35, 48.48], [2.1, 1.35, 48.54], [1.7, 3.06, 47.78], [4.95, 3.07, 47.58], [2.38, 3.07, 45.99], [4.23, 3.07, 45.83], [4.68, 1.35, 45.03], [1.74, 1.35, 44.94], [4.28, 1.36, 42.9], [2.12, 1.35, 42.8], [1.68, 3.07, 41.96], [4.93, 3.07, 41.83], [2.38, 3.08, 40.23], [4.23, 3.07, 40.1], [4.67, 1.35, 39.27], [1.73, 1.36, 39.16], [4.28, 1.36, 37.12], [2.12, 1.35, 37.02], [1.68, 3.07, 36.18], [4.93, 3.07, 36.05], [2.38, 3.08, 34.45], [4.23, 3.07, 34.32], [4.67, 1.35, 33.49], [1.73, 1.36, 33.38], [4.29, 1.36, 31.33], [2.11, 1.34, 31.24], [1.68, 3.1, 30.49], [4.94, 3.08, 30.28], [2.39, 3.1, 28.77], [4.23, 3.11, 28.52], [4.63, 1.36, 27.78], [1.58, 1.35, 28.0]], "largest_force_eV_per_A": 0.041}, "run_times": ["structure search with the learned potential PET-MAD and D3 (176 atoms): 507 s on 16 vCPUs (AMD EPYC).", "r²SCAN+rVV10 potentials and edges of a bulk crystal in our DFT code, 2 runs (8 to 20 atoms): 5 to 7 s each on 16 vCPUs (AMD EPYC).", "HSE06 band edges of a bulk crystal in our DFT code, 2 runs (8 to 20 atoms): 9 s each on 16 vCPUs (AMD EPYC).", "r²SCAN+rVV10 relaxation of a slab in our DFT code, 3 runs (80 to 176 atoms): 51 to 429 s each on 16 vCPUs (AMD EPYC).", "r²SCAN+rVV10 single point of a slab in our DFT code, 3 runs (80 to 176 atoms): 25 to 94 s each on 16 vCPUs (AMD EPYC)."]}